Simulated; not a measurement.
{"material": "amorphous Si₉₂Ta₈ oxynitride with 38% N", "family": "silicate, aluminate and oxynitride glasses", "design": {"Al": 0, "Mg": 0, "Sr": 0, "La": 0, "Y": 0, "Sc": 0, "Ta": 8, "Ti": 0, "nitrogen": 38}, "nominal_atomic_percent": {"Si": 33.9, "Ta": 2.95, "O": 39.16, "N": 24.0}, "method": "One small cell of this glass, which a learned potential quenched from the melt. r²SCAN in the DFT code relaxed the atoms without spin, in a cell whose volume the potential had set, and HSE06 was run on the result. A gap lies between a cell's highest filled and lowest empty levels at Γ, so tail and defect states count. The formation energy is from the elements' crystals and O₂ and N₂ molecules, with no correction. The quench is many orders of magnitude faster than any real melt's, and the glass has no hydrogen or pores, so a deposited film may be denser or lighter. This composition may crystallise, unmix or lose nitrogen when it is really melted.", "check_against_measurements": "None of these values has been checked against measurements.", "atoms_in_the_cell": {"N": 20, "O": 31, "Si": 28, "Ta": 2}, "shows_crystalline_order": false, "formation_energy_ev_per_atom": -2.051, "r2scan_gap_ev": 2.806, "hse06_gap_ev": 3.724, "relaxation": {"converged": true, "steps": 8, "energy_change_ev": -0.153, "largest_force_left_ev_per_angstrom": 0.028}, "structure_from_the_learned_potential": {"cubic_cell_side_angstrom": 10.189, "positions_angstrom": {"N": [[0.723, 5.463, 8.155], [6.514, 6.736, 3.356], [6.679, 3.99, 3.983], [8.768, 5.189, 3.448], [4.884, 2.583, 2.391], [6.793, 7.976, 0.801], [1.774, 7.037, 1.277], [4.211, 2.822, 5.27], [9.274, 8.117, 2.296], [1.395, 7.611, 6.395], [4.329, 5.424, 1.724], [6.781, 5.993, 8.799], [0.51, 3.319, 3.331], [8.222, 3.822, 7.725], [9.245, 6.996, 9.945], [5.319, 4.648, 7.223], [10.12, 4.18, 0.538], [6.295, 9.463, 6.022], [7.482, 9.356, 3.393], [3.433, 10.071, 5.858]], "O": [[4.047, 8.063, 0.506], [5.316, 0.487, 0.717], [2.915, 0.538, 1.632], [4.668, 9.252, 8.229], [8.542, 2.655, 2.096], [6.797, 4.377, 1.403], [1.764, 1.495, 4.728], [7.967, 0.952, 7.403], [6.496, 1.512, 4.5], [0.634, 1.656, 1.152], [4.042, 7.77, 5.975], [2.776, 5.093, 6.403], [2.452, 2.035, 7.153], [7.1, 8.815, 8.71], [4.578, 5.35, 4.58], [0.787, 10.087, 7.073], [0.001, 2.106, 8.165], [1.402, 5.929, 3.575], [8.862, 8.564, 7.191], [1.926, 8.542, 3.968], [0.715, 9.299, 0.585], [9.481, 2.244, 5.619], [5.038, 3.798, 9.87], [3.82, 5.981, 9.348], [9.851, 0.688, 3.446], [2.028, 0.753, 9.327], [7.436, 5.861, 5.948], [9.698, 8.903, 4.956], [3.753, 7.349, 3.12], [4.92, 10.171, 3.325], [0.297, 5.093, 5.586]], "Si": [[5.2, 3.968, 1.308], [10.131, 2.986, 1.698], [7.779, 3.952, 2.633], [8.905, 2.33, 7.171], [7.338, 5.562, 4.357], [9.207, 9.387, 3.506], [4.692, 9.166, 6.594], [5.13, 5.115, 8.871], [0.148, 7.788, 0.929], [4.171, 4.483, 5.914], [1.336, 5.829, 6.65], [6.285, 10.108, 4.311], [7.57, 9.565, 7.228], [3.048, 1.565, 5.707], [0.27, 1.932, 4.327], [4.441, 0.926, 2.06], [7.608, 7.334, 9.606], [4.859, 6.193, 3.215], [3.394, 6.548, 0.663], [0.201, 4.896, 3.974], [2.633, 8.505, 5.471], [5.507, 2.744, 4.076], [7.043, 5.002, 7.297], [1.319, 1.179, 7.944], [0.104, 8.739, 6.441], [7.465, 7.92, 2.409], [2.12, 7.237, 2.98], [1.582, 0.475, 0.673]], "Ta": [[5.403, 9.073, 9.989], [9.528, 5.026, 9.202]]}}, "structure_relaxed_by_dft": {"cubic_cell_side_angstrom": 10.189, "positions_angstrom": {"N": [[0.76, 5.429, 8.186], [6.521, 6.741, 3.358], [6.688, 3.973, 3.988], [8.765, 5.189, 3.444], [4.899, 2.576, 2.382], [6.807, 7.967, 0.783], [1.79, 7.046, 1.303], [4.206, 2.836, 5.278], [9.268, 8.103, 2.302], [1.364, 7.605, 6.4], [4.367, 5.437, 1.729], [6.842, 5.966, 8.808], [0.515, 3.337, 3.326], [8.242, 3.824, 7.701], [9.275, 7.015, 9.934], [5.316, 4.679, 7.24], [10.103, 4.218, 0.542], [6.279, 9.45, 6.0], [7.463, 9.379, 3.362], [3.437, 10.071, 5.858]], "O": [[4.069, 8.069, 0.554], [5.351, 0.472, 0.717], [2.929, 0.54, 1.593], [4.674, 9.258, 8.231], [8.558, 2.639, 2.092], [6.82, 4.379, 1.41], [1.789, 1.491, 4.692], [7.97, 0.93, 7.344], [6.463, 1.506, 4.519], [0.652, 1.683, 1.117], [4.019, 7.759, 6.017], [2.75, 5.098, 6.378], [2.415, 2.029, 7.142], [7.082, 8.809, 8.701], [4.615, 5.354, 4.602], [0.758, 10.098, 7.026], [10.168, 2.087, 8.184], [1.382, 5.953, 3.607], [8.849, 8.538, 7.201], [1.923, 8.547, 3.99], [0.709, 9.309, 0.62], [9.511, 2.226, 5.619], [5.057, 3.812, 9.879], [3.834, 6.015, 9.357], [9.859, 0.694, 3.43], [2.011, 0.712, 9.295], [7.423, 5.865, 5.945], [9.652, 8.907, 4.951], [3.752, 7.339, 3.172], [4.899, 10.163, 3.314], [0.253, 5.075, 5.605]], "Si": [[5.233, 3.978, 1.307], [10.138, 3.01, 1.682], [7.798, 3.938, 2.64], [8.908, 2.324, 7.16], [7.341, 5.555, 4.358], [9.193, 9.408, 3.496], [4.691, 9.157, 6.596], [5.139, 5.13, 8.89], [0.152, 7.789, 0.925], [4.163, 4.497, 5.927], [1.298, 5.816, 6.663], [6.264, 10.114, 4.302], [7.562, 9.548, 7.214], [3.037, 1.572, 5.709], [0.286, 1.939, 4.314], [4.445, 0.926, 2.042], [7.647, 7.342, 9.602], [4.872, 6.19, 3.229], [3.401, 6.543, 0.686], [0.191, 4.901, 3.989], [2.616, 8.503, 5.502], [5.497, 2.754, 4.077], [7.059, 4.987, 7.288], [1.287, 1.169, 7.929], [0.075, 8.737, 6.431], [7.457, 7.923, 2.402], [2.123, 7.238, 3.01], [1.581, 0.484, 0.65]], "Ta": [[5.412, 9.063, 9.988], [9.5, 5.017, 9.188]]}}, "run_times": ["a learned potential's quench at 7 K/ps in LAMMPS, 4 melts to a run, 4 runs (399 to 402 atoms): 3,895 to 3,968 s each on 4 vCPUs (AMD EPYC).", "a learned potential's quench of 6 small cells in LAMMPS (76 atoms): 192 s on 4 vCPUs (AMD EPYC).", "r²SCAN relaxation, 6 runs (76 to 81 atoms): 36 to 64 s each on 16 vCPUs (Intel Xeon).", "r²SCAN single point, 6 runs (76 to 81 atoms): 7 to 17 s each on 16 vCPUs (Intel Xeon).", "HSE06 single point, 6 runs (76 to 81 atoms): 17 to 34 s each on 16 vCPUs (Intel Xeon)."]}